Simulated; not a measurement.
{"property": "how strain changes a point defect's energies", "host": "polar orthorhombic HfO2", "formula": "HfO2", "defect": "Mg on a site of Hf paired with Zr on a site of Hf", "symbol": "Mg_Hf–Zr_Hf", "method": "Plane-wave PAW DFT, in a supercell of 144 sites with one k-point away from Γ, Gaussian smearing of 0.01 eV and no symmetry, at 0 K and without vibrations, dispersion or spin–orbit coupling. Each charge starts from its own lowest site, structure and spin, which a search of many sites, rebonded shapes and random moves had found in r²SCAN and HSE06, without strain and with an older build. HSE06 relaxed the atoms to 0.005 eV/Å without strain, and to 0.01 at each strain of the series. DD-r²SCAN and r²SCAN each moved the atoms again, without strain. Each method has its own lattice and elastic constants, and its cutoff's middle is 510 eV in HSE06, 570 eV in DD-r²SCAN and 570 eV in r²SCAN. DD-r²SCAN is a dielectric-dependent global hybrid on r²SCAN, whose 21.2% of exact exchange is the inverse of r²SCAN's optical permittivity. Each relaxed cell was searched for lower electronic states. A strained one starts from the unstrained structure and magnetic order, so another form may come lower under strain. Dipoles come from the stress less the perfect supercell's, averaged over the defect's own symmetry. Charged formation energies have Kumagai and Oba's correction, with r²SCAN's static permittivity and its slope in the strain. Their dipoles take the band edge's own slope, in place of the program's estimated offset.", "known_error": "Against measurements, and as a share of their mean size, HSE06 missed the volumes of 12 dopants in Si, Ge, GaAs and diamond by 20% on average, the pressure shifts of 16 levels in Si, Ge, GaAs and InP by 19%, and the traceless dipoles of 6 defects in Si and diamond by 26%, with every clear sign right. Most of those levels' shifts are largely the band's own. No other host was checked, and so no oxide or nitride.", "definitions": "Strain and stress are positive in tension. The conventional cell's a lies along x and its b in the plane of x and y, and tensors are listed as xx, yy, zz, yz, xz and xy. The elastic dipole is minus the formation energy's slope in the strain, with the atoms' chemical potentials fixed. The relaxation volume is that energy's slope in the pressure, where 1 Å³ is 6.24 meV/GPa. It's the crystal's change of volume at a fixed number of sites. An atom's listed neighbours are only its nearest, and may leave out bonds that are over about a tenth longer. A charged defect's values depend on where its electrons go, and have the Fermi level tied to the valence band's top unless they name the conduction band. Where a strain splits either edge, dipoles and slopes take its mean, while the series takes the highest valence state and the lowest conduction one. Under biaxial strain the crystal is a film on the named plane with a free face, and under uniaxial stress a bar along the named direction with free sides, both by linear elasticity. The values hold only for the printed form and its copies under the host's symmetry. Any form on an unlike site or along an unlike bond wasn't strained, though it can lie close in energy and have slopes of the other sign.", "notes": ["By the search it can also take the charge +1, at which it wasn't strained."], "host_crystal": {"space_group": "Pca2_1", "a_b_c_Å": {"HSE06": [5.245, 5.034, 5.061], "DD-r²SCAN": [5.226, 5.017, 5.043], "r²SCAN": [5.246, 5.03, 5.059]}, "volume_per_atom_Å3": {"HSE06": 11.14, "DD-r²SCAN": 11.02, "r²SCAN": 11.12}, "bulk_modulus_GPa": {"HSE06": 222, "DD-r²SCAN": 235, "r²SCAN": 223}, "elastic_constants_in_HSE06_GPa": {"C11": 384, "C12": 146, "C13": 108, "C22": 425, "C23": 134, "C33": 416, "C44": 100, "C55": 93, "C66": 137}, "band_gap_eV": {"HSE06": 6.09, "DD-r²SCAN": 6.9, "r²SCAN": 4.94}, "gap_under_pressure_meV_per_GPa": {"HSE06": 8.8, "DD-r²SCAN": 11.3, "r²SCAN": 11.1}, "dipole_to_add_per_unit_charge_for_the_conduction_band_in_HSE06_eV": [-0.1, 2.9, 3.4, 0.0, 0.0, 0.0]}, "states": [{"charge": 0, "net_spin_μB": 0, "structure_in_HSE06": {"point_group_within_0.1_Å": "1", "in_words": "One Mg has 7 O at 1.98 to 2.34 Å, and lies 0.31 Å from a site of Hf, which in the perfect crystal has 7 neighbours at a mean 2.15 Å. One Zr has 1 O at 1.97 Å and 6 O at 2.13 to 2.28 Å, and lies on a site of Hf, which in the perfect crystal has 7 neighbours at a mean 2.15 Å. One O lies between the sites, with 1 O at 1.46 Å, 1 Mg at 1.98 Å and 1 Hf at 2.19 Å. A site of O, which in the perfect crystal has 3 neighbours at a mean 2.10 Å, is empty, with 2 Hf at 2.24 to 2.31 Å and 1 Mg at 2.31 Å from its middle. The host's other largest moves are O by 0.35 Å.", "nearest_atoms_Å": ["Mg -0.28 1.64 -0.11", "O -0.33 -0.05 -1.14", "Zr 0.03 -1.25 2.24", "O -1.77 0.17 -1.14", "O -0.83 0.41 1.64", "O 1.16 2.42 1.00", "O -1.53 2.81 1.02", "O -1.34 -2.29 3.51", "O 1.78 -0.29 1.46", "O 0.59 -0.30 4.08", "O -1.39 2.75 -1.58", "O 1.13 -2.67 0.96", "Hf -0.06 -1.31 -2.91", "O -1.52 -2.31 0.97", "O 1.30 -2.67 3.50", "Hf 2.48 -1.36 -0.19", "O 1.35 2.44 -1.59"]}, "Bader_charges_and_volumes_in_HSE06": "Mg +1.77 e and 4.7 Å³; Zr +2.73 e and 9.8 Å³; O -0.77 e and 12.2 Å³; the perfect host's Hf +2.78 e and 9.7 Å³; the perfect host's O -1.39 e and 11.9 Å³", "elastic_dipole_eV": {"HSE06": [-1.8, 5.8, 9.3, -1.7, 2.7, 0.9], "DD-r²SCAN": [-2.1, 5.9, 9.5, -1.6, 2.8, 0.9], "r²SCAN": [-1.9, 6.2, 9.6, -1.5, 2.8, 0.9]}, "relaxation_volume_Å3": {"HSE06": 3.0, "DD-r²SCAN": 3.0, "r²SCAN": 3.2}, "slopes_of_the_formation_energy": {"meV_per_%_of_biaxial_strain": {"(0 0 1)": {"HSE06": 14, "DD-r²SCAN": 19, "r²SCAN": 14}}, "meV_per_%_of_strain_under_uniaxial_stress": {"[1 0 0]": {"HSE06": 50, "DD-r²SCAN": 56, "r²SCAN": 54}}}}, {"charge": -2, "net_spin_μB": 0, "structure_in_HSE06": {"point_group_within_0.1_Å": "1", "in_words": "One Mg has 6 O at 2.05 to 2.33 Å, and lies on a site of Hf, which in the perfect crystal has 7 neighbours at a mean 2.15 Å. One Zr has 1 O at 1.98 Å and 6 O at 2.13 to 2.29 Å, and lies on a site of Hf, which in the perfect crystal has 7 neighbours at a mean 2.15 Å.", "nearest_atoms_Å": ["Mg 1.29 1.29 0.06", "Zr -1.29 -1.29 -0.06", "O -0.45 0.34 -0.81", "O 2.22 -0.33 -0.79", "O 2.74 2.34 1.19", "O 0.75 0.35 1.88", "O 0.07 -2.32 1.21", "O -1.86 -0.32 1.76", "O -3.09 -0.33 -0.77", "O -2.35 -2.68 -1.32", "O 0.07 2.75 1.24", "O 0.28 -2.33 -1.33", "O -2.56 -2.69 1.22", "O 0.21 2.79 -1.35"]}, "Bader_charges_and_volumes_in_HSE06": "Mg +1.77 e and 4.9 Å³; Zr +2.72 e and 9.8 Å³", "elastic_dipole_eV": {"HSE06": [0.2, 6.3, 5.9, -0.9, -1.3, 0.8], "DD-r²SCAN": [0.6, 6.7, 6.3, -1.0, -1.3, 0.6], "r²SCAN": [0.6, 6.5, 6.4, -0.9, -1.2, 0.7]}, "relaxation_volume_Å3": {"HSE06": 2.8, "DD-r²SCAN": 3.0, "r²SCAN": 3.1}, "relaxation_volume_with_the_Fermi_level_at_the_conduction_band_Å3": {"HSE06": 0.0, "DD-r²SCAN": -0.6, "r²SCAN": -0.4}, "slopes_of_the_formation_energy": {"meV_per_%_of_biaxial_strain": {"(0 0 1)": {"HSE06": -30, "DD-r²SCAN": -35, "r²SCAN": -32}}, "meV_per_%_of_strain_under_uniaxial_stress": {"[1 0 0]": {"HSE06": 26, "DD-r²SCAN": 26, "r²SCAN": 25}}}}], "levels": [{"transition": "(0/-2)", "notes": ["These charges' lowest forms are different centres, on unlike sites, along unlike axes or with their parts exchanged. So this level and its shifts hold only if the defect can move from one to the other."], "above_the_valence_band_eV": {"HSE06": 1.39, "DD-r²SCAN": 1.69, "r²SCAN": 0.51}, "growth_of_its_distance_from_the_valence_band_meV_per_GPa": {"HSE06": -1, "DD-r²SCAN": 0, "r²SCAN": 0}, "growth_of_its_distance_from_the_conduction_band_meV_per_GPa": {"HSE06": 9, "DD-r²SCAN": 11, "r²SCAN": 11}}], "agreement_of_the_methods": "Each of the defect's volumes and slopes has 3 methods. Of the 7 that aren't close to zero, they agree on every sign, and their range is a median 10% of the largest size.", "series_in_HSE06": {"hydrostatic_pressure": {"volume_change_%": [-1.5, 0.0, 1.5], "pressure_GPa": [3.48, 0.0, -3.15], "band_gap_eV": [6.121, 6.085, 6.062], "charge_0": {"change_in_formation_energy_meV": [58, 0, -67], "mean_distance_from_Mg_to_its_5_nearest_O_Å": [2.069, 2.075, 2.081], "mean_distance_from_Zr_to_its_5_nearest_O_Å": [2.113, 2.119, 2.124]}, "charge_-2": {"change_in_formation_energy_meV": [58, 0, -60], "mean_distance_from_Mg_to_its_5_nearest_O_Å": [2.126, 2.138, 2.149], "mean_distance_from_Zr_to_its_5_nearest_O_Å": [2.109, 2.114, 2.118]}, "(0/-2)_between_different_centres_above_the_valence_band_eV": [1.388, 1.388, 1.391]}, "biaxial_strain_on_(0 0 1)": {"strain_%": [-2.0, -1.0, 0.0, 1.0, 2.0], "stress_GPa": [-10.51, -5.04, 0.0, 4.52, 8.34], "volume_change_per_unit_strain": 1.42, "band_gap_eV": [6.093, 6.098, 6.085, 6.081, 6.102], "rise_of_the_valence_top_beyond_its_mean_slope_meV": [17, -2, 0, -3, -18], "charge_0": {"change_in_formation_energy_meV": [-70, -24, 0, 6, -1], "mean_distance_from_Mg_to_its_5_nearest_O_Å": [2.07, 2.073, 2.075, 2.076, 2.076], "mean_distance_from_Zr_to_its_5_nearest_O_Å": [2.108, 2.113, 2.119, 2.122, 2.124]}, "charge_-2": {"change_in_formation_energy_meV": [-20, 22, 0, -37, -77], "mean_distance_from_Mg_to_its_5_nearest_O_Å": [2.115, 2.126, 2.138, 2.149, 2.16], "mean_distance_from_Zr_to_its_5_nearest_O_Å": [2.106, 2.11, 2.114, 2.116, 2.116]}, "(0/-2)_between_different_centres_above_the_valence_band_eV": [1.413, 1.411, 1.388, 1.367, 1.35]}, "uniaxial_stress_along_[1 0 0]": {"strain_%": [-1.0, 0.0, 1.0], "stress_GPa": [-3.36, 0.0, 3.11], "volume_change_per_unit_strain": 0.54, "band_gap_eV": [6.071, 6.085, 6.102], "charge_0": {"change_in_formation_energy_meV": [-54, 0, 47], "mean_distance_from_Mg_to_its_5_nearest_O_Å": [2.077, 2.075, 2.073], "mean_distance_from_Zr_to_its_5_nearest_O_Å": [2.117, 2.119, 2.119]}, "charge_-2": {"change_in_formation_energy_meV": [-30, 0, 23], "mean_distance_from_Mg_to_its_5_nearest_O_Å": [2.136, 2.138, 2.139], "mean_distance_from_Zr_to_its_5_nearest_O_Å": [2.113, 2.114, 2.113]}, "(0/-2)_between_different_centres_above_the_valence_band_eV": [1.4, 1.388, 1.376]}}, "run_times": ["HSE06 relaxation and search for lower states of the perfect supercell, in the DFT code (144 atoms): 43 s on one H200.", "HSE06 relaxation and search for lower states, in the DFT code, 2 runs (144 atoms): 44 to 55 s each on one H100.", "HSE06 relaxations and searches for lower states under strain of the perfect supercell, in the DFT code, 3 runs (144 atoms): 71 to 142 s each on one H200.", "HSE06 relaxations and searches for lower states under strain, in the DFT code, 2 runs (144 atoms): 270 to 289 s each on one H100.", "DD-r²SCAN relaxation and search for lower states of the perfect supercell, in the DFT code (144 atoms): 57 s on one H100.", "DD-r²SCAN relaxation and search for lower states, in the DFT code, 2 runs (144 atoms): 52 to 56 s each on one H100.", "r²SCAN relaxation and search for lower states of the perfect supercell, in the DFT code (144 atoms): 171 s on 16 vCPUs (AMD EPYC).", "r²SCAN relaxation and search for lower states, in the DFT code, 2 runs (144 atoms): 268 to 305 s each on 16 vCPUs (AMD EPYC 9755)."]}